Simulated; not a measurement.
{"formula": "La6Al2SiSe14", "space_group": "P3", "property": "band gap", "method": {"name": "HSE06, without phonons or spin–orbit coupling, but for the values that name the coupling", "program": "dft", "known_error": "In our tests on 150 semiconductors to which it gave 1 to 4 eV, HSE06 missed the measured gap by 0.3 eV on average, and was up to about 1 eV too narrow in ionic ones."}, "notes": ["HSE06's band edges were sought on its k-mesh, at points where the ground state's bands lie at or near their edges, and where its own levels pointed to a narrower gap. So a place that symmetry doesn't fix is usually taken from those bands, and is only rough.", "The change that spin–orbit coupling makes to the gap is from HSE06 made self-consistent with it.", "In our tests on 16 gaps under 4 eV, HSE06 with the coupling was 0.2 eV narrower than measured on average, and it can be 1 eV narrower in an ionic crystal.", "Coordinates of k are in the reciprocal axes of the conventional cell."], "structure": {"cell": {"a": 10.645, "c": 6.149}, "sites": [["La", "3d", 0.1064, 0.2995, 0], ["La", "3d", 0.4659, 0.4363, 0.5136], ["Al", "1a", 0, 0, 0.5901], ["Al", "1b", "1/3", "2/3", 0.7364], ["Si", "1c", "2/3", "1/3", 0.094], ["Se", "1a", 0, 0, 0.2113], ["Se", "1c", "2/3", "1/3", 0.7288], ["Se", "3d", 0.0982, 0.5758, 0.9699], ["Se", "3d", 0.1818, 0.4287, 0.5038], ["Se", "3d", 0.2383, 0.1473, 0.7328], ["Se", "3d", 0.4403, 0.189, 0.234]], "relaxed_in": "r²SCAN+rVV10", "starting_structure": "a guess, made by putting other elements into another crystal's structure, and relaxing or resizing it with learned potentials"}, "values": {"band_gap_eV": 2.4, "gap_type": "indirect", "valence_top_at": "Γ", "conduction_bottom_at": "near k = (0.67, −0.33, 0.05)", "least_direct_gap_eV": 2.67, "least_direct_gap_at": "near k = (0.25, 0.25, 0)", "band_gap_with_spin_orbit_eV": 2.28, "least_direct_gap_with_spin_orbit_eV": 2.58}, "ground_state": {"method": "r²SCAN+rVV10", "program": "dft", "energy_above_hull_meV_per_atom": 0, "band_gap_eV": 1.97, "magnetic_order": "none"}, "run_times": {"this_property": ["HSE06 single point with band energies, 2 runs (23 atoms): 86 s (9 k-points, bands at 5 k-points) and 99 s (18 k-points, bands at 4 k-points) on 16 vCPUs (AMD EPYC).", "r²SCAN+SOC single point with band energies (23 atoms, 16 k-points, with a search for the band edges over many further k-points): 54 s on 16 vCPUs (AMD EPYC).", "HSE06+SOC single point with band energies (23 atoms, 9 k-points, bands at 2 k-points): 5.9 min on 32 vCPUs (AMD EPYC).", "r²SCAN single point (23 atoms, 18 k-points): 19 s on 4 vCPUs (AMD EPYC).", "r²SCAN single point (23 atoms, 72 k-points): 20 s on 16 vCPUs (AMD EPYC).", "r²SCAN single point with band energies, 3 runs (23 atoms, 18 k-points): from 16 s (bands at 21 k-points) to 40 s (bands at 46 k-points) on 16 vCPUs (AMD EPYC), summing to 82 s.", "Together these used 4.7 vCPU-hours."]}}